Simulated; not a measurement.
{"series": "Pairs of Mg on a site of Al with a defect on a site of O in rhombohedral LaAlO3, at the charge +2", "what_changes": "the partner", "about": "These values are gathered from the members' own records, and the series may have further members that aren't given here. A pair of members is compared in the methods that have both. The methods disagree on it if two put it in opposite orders, each by more than any stated margin, and it's otherwise too close to tell if one is within that margin. Signs are counted likewise. A percentage is null where the mean size is within the margin. Agreement between methods doesn't show that they're right.", "quantities": [{"quantity": "the relaxation volume with the Fermi level tied to the conduction band's edge, in Å³", "methods_and_checks": ["Plane-wave PAW DFT, from supercells' stresses, with each method on its own lattice. Against measurements, and as a share of their mean size, HSE06 missed the volumes of 12 dopants in Si, Ge, GaAs and diamond by 20% on average, the pressure shifts of 16 levels in Si, Ge, GaAs and InP by 19%, and the traceless dipoles of 6 defects in Si and diamond by 26%, with every clear sign right. Most of those levels' shifts are largely the band's own. No other host was checked, and so no oxide or nitride."], "members": [{"member": "F on a site of O", "HSE06": 6.4, "DD-r²SCAN": 6.2, "HSEsol": 5.1}, {"member": "N on a site of O", "HSE06": 15.1, "DD-r²SCAN": 14.9, "r²SCAN": 16.0}], "agreement": {"margin": 0.7, "all methods": {"on_each_member's_sign": {"agree": 2, "disagree": 0}, "on_each_pair's_order": {"agree": 1, "disagree": 0}}, "DD-r²SCAN against HSE06": {"on_each_member's_sign": {"agree": 2, "disagree": 0}, "on_each_pair's_order": {"agree": 1, "disagree": 0}, "mean_difference": -0.2, "mean_absolute_difference_as_percent_of_the_mean_size": 1.9, "mean_absolute_difference_in_changes_between_members_as_percent_of_their_mean_size": 0.0}}}]}